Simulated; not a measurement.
{"series": "Thermal ALD on TaSi₂(10-12) from Ta(N(CH3)2)5", "what_changes": "the co-reactant", "about": "These values are gathered from the members' own records, and the series may have further members that aren't given here. A pair of members is compared in the methods that have both. The methods disagree on it if two put it in opposite orders, each by more than any stated margin, and it's otherwise too close to tell if one is within that margin. Signs are counted likewise. A percentage is null where the mean size is within the margin. Agreement between methods doesn't show that they're right.", "quantities": [{"quantity": "the width of the film's window of self-limited growth up to 400 °C, in K (25 for each temperature in it)", "methods_and_checks": ["Our own mean-field simulations of thermal ALD on one face of the film, every 25 °C from 50 to 650 °C, with rate constants from plane-wave DFT: rev-vdW-DF2's structures and vibrations, and each functional's single points. Doses are 10 Pa of the precursor for 2 s and 100 Pa of each co-reactant for 10 s. optB88-vdW is close kin to rev-vdW-DF2, and RPBE has no dispersion, which can give a molecule a false barrier to landing. The model has only the film's own surface and buries free carbon only where a quantity says so, so it can miss the decomposition that ends a real window. It assumes that by-products never return, so that an uphill cycle can run, that a dose of Si or B limits itself, and that just one layer of a compound film can react in a cycle, and mixes freely. It also assumes that H and a co-reactant's own species don't crowd the precursor's, though in DFT's layers they do. Many windows rest on that, so a note gives rev-vdW-DF2's value with shared crowding where it differs. Each cycle has its own list of steps, whose choice can change a carbon-bearing precursor's growth hundreds of times, and decide whether there is any. A full layer can jam, since a step's products need their whole size in it, which can give a false lack of growth. Growth can be very sensitive to those sizes: making one residue 7% smaller cut one cycle's a hundredfold, and giving fragments that differ only in H their own sizes, in place of one, moved some onsets by over 200 K, in several functionals alike. Growth counts as the film's where it's near its composition, the precursor doesn't go on depositing with its residues, and no one foreign solid stays favoured, with over one atom a nm² of its foreign elements on the face, through all the doses (in unlimited growth, the precursor's) of the last cycle, or of most of the last ones where they swing. One usually is after some dose, so a real film may be impure. Growth doesn't count as self-limited where a longer dose of the precursor, or of a co-reactant with Al or Zn, was found to raise the deposit steeply, to several layers. All four functionals put every checked deposition from a halide, a carbonyl or RuO4 too far uphill, by about half of its enthalpy's mean size, so a lack of growth, or etching, may be false even where they agree. This model missed our pass mark against published processes (70% of each outcome right, and temperatures within 50 K, better than guessing their median and 75% in order). So did an earlier version, whose cases guided its changes. It ran at its own doses, on flat faces, and is fitted to no case, but wasn't built blind to any. Growth counted, self-limited or not, at any temperature that the paper tried, unless one foreign solid stayed favoured. The figures are rev-vdW-DF2's. Its new cases are too few for a pass. Of 6 processes that grew the metal, it grew it in 3, but all of those are just old cases with one more dose. In 6 that grew an oxide or a nitride, it grew no metal, but nothing else either. For 7 precursors, its temperatures of decomposition were a mean 219 K from the published ones (42% of the absolute temperature; +162 K with its sign), or 120 K (23%; +40 K) if their carbon can become graphite, against 85 K for guessing their median. Many of the published ones are only upper bounds, and one is disputed. On the old cases, which are no test of the changes, it grew the metal in 19 of the 24 that did (RPBE in 4, and rev-vdW-DF2 in 2 if every adsorbate crowds every other), and wrongly in 3 of the 11 that didn't. It was off by 78 K (16%; +58 K) in 18 lowest reported temperatures of growth, against 47 K for guessing, and by 267 K (50%; +255 K) in 8 of decomposition, or 126 K (24%; +37 K) with graphite, against 86 K. Temperatures outside 50 to 650 °C count as those ends, and without graphite 9 of the 15 precursors didn't decompose below 650 °C. Most of the processes that grew the metal burn the ligands of Ru, Rh or Ir, and none confirms the model's growth from a chloride, or of a silicide or an aluminide. The model also missed our pass mark on published processes for Co, Cu, Ni, Pt, W and four nitrides, with no silicide or aluminide among them. They were listed beforehand, but the model was then changed after runs on closely related cycles, and a few weren't calculated. In rev-vdW-DF2 it grew the metal in 13 of 15 that did (7 if every adsorbate crowds every other, and 4 in RPBE), though two of those were only a Cu precursor's own decomposition. The count stayed at 13 until more of nitrogen's steps were added, which made it 14, but that came after these results had been seen, so the gain is no test. It grew the metal in just 2 of 12 more that had been set aside as poorer tests. It grew a conducting nitride in 2 of 10 that did, and only from 450 °C. Of 28 that gave an oxide, another nitride or nothing, it wrongly grew the conductor in 11 (4 with that crowding), and nothing in 14. With O₂ or O₃ as the only co-reactant, all 12 processes of Co, Cu, Ni and W really gave oxides, but it gave the metal in 7. It was off by a mean 122 K (23% of the absolute temperature; +89 K with its sign) in 11 lowest reported temperatures of growth, most of all on the nitrides, against 79 K for guessing their median. In 11 temperatures of decomposition, many only bounds and none on Cu or Ni, it was off by 264 K (51%; +264 K), or 135 K (26%; +84 K) with graphite, against 66 K. Those figures count as 650 °C the 2 that didn't grow below that, and the 7 that didn't decompose (1 with graphite)."], "members": [{"member": "Si2Cl6 and then H2", "note": "Any metal from the precursor by itself grows at this compound face's rates, though it would soon cover the face, so such growth may be false. The precursor's carbon has no sink in the model's main runs, so any that stays shuts the face, and limits the growth by assumption. A lack of deposition by the precursor alone, or a window's upper end, is therefore no sign that it's stable. In the other limit, if its carbon can also become graphite with no barrier, which may be too easy, the precursor alone still stops up to 650 °C in rev-vdW-DF2. Other residues, or fragments that don't reach bare C, can still shut the face, so that is no sign of stability either. Near or below the simulated amounts of N*, DFT's layers rebuild the face or react, so their saturation is unsure, and a real face may go on reacting.", "rev-vdW-DF2": 0.0, "r²SCAN+rVV10": 0.0, "optB88-vdW": 0.0, "RPBE": 0.0}, {"member": "Si2H6", "note": "Any metal from the precursor by itself grows at this compound face's rates, though it would soon cover the face, so such growth may be false. The precursor's carbon has no sink in the model's main runs, so any that stays shuts the face, and limits the growth by assumption. A lack of deposition by the precursor alone, or a window's upper end, is therefore no sign that it's stable. In the other limit, if its carbon can also become graphite with no barrier, which may be too easy, the precursor alone still stops up to 650 °C in rev-vdW-DF2. Other residues, or fragments that don't reach bare C, can still shut the face, so that is no sign of stability either. Near or below the simulated amounts of Si*, DFT's layers rebuild the face or react, so their saturation is unsure, and a real face may go on reacting.", "rev-vdW-DF2": 0.0, "r²SCAN+rVV10": 0.0, "optB88-vdW": 0.0, "RPBE": 0.0}, {"member": "Si3H8", "note": "Any metal from the precursor by itself grows at this compound face's rates, though it would soon cover the face, so such growth may be false. The precursor's carbon has no sink in the model's main runs, so any that stays shuts the face, and limits the growth by assumption. A lack of deposition by the precursor alone, or a window's upper end, is therefore no sign that it's stable. In the other limit, if its carbon can also become graphite with no barrier, which may be too easy, the precursor alone still stops up to 650 °C in rev-vdW-DF2. Other residues, or fragments that don't reach bare C, can still shut the face, so that is no sign of stability either. Near or below the simulated amounts of Si*, DFT's layers rebuild the face or react, so their saturation is unsure, and a real face may go on reacting.", "rev-vdW-DF2": 0.0, "r²SCAN+rVV10": 0.0, "optB88-vdW": 0.0, "RPBE": 0.0}, {"member": "SiCl4 and then H2", "note": "Any metal from the precursor by itself grows at this compound face's rates, though it would soon cover the face, so such growth may be false. The precursor's carbon has no sink in the model's main runs, so any that stays shuts the face, and limits the growth by assumption. A lack of deposition by the precursor alone, or a window's upper end, is therefore no sign that it's stable. In the other limit, if its carbon can also become graphite with no barrier, which may be too easy, the precursor alone still stops up to 650 °C in rev-vdW-DF2. Other residues, or fragments that don't reach bare C, can still shut the face, so that is no sign of stability either. Near or below the simulated amounts of N*, DFT's layers rebuild the face or react, so their saturation is unsure, and a real face may go on reacting.", "rev-vdW-DF2": 0.0, "r²SCAN+rVV10": 0.0, "optB88-vdW": 0.0, "RPBE": 0.0}, {"member": "SiH2Cl2", "note": "Any metal from the precursor by itself grows at this compound face's rates, though it would soon cover the face, so such growth may be false. The precursor's carbon has no sink in the model's main runs, so any that stays shuts the face, and limits the growth by assumption. A lack of deposition by the precursor alone, or a window's upper end, is therefore no sign that it's stable. In the other limit, if its carbon can also become graphite with no barrier, which may be too easy, the precursor alone still stops up to 650 °C in rev-vdW-DF2. Other residues, or fragments that don't reach bare C, can still shut the face, so that is no sign of stability either. Near or below the simulated amounts of Si* and SiCl*, DFT's layers rebuild the face or react, so their saturation is unsure, and a real face may go on reacting.", "rev-vdW-DF2": 0.0, "r²SCAN+rVV10": 0.0, "optB88-vdW": 0.0, "RPBE": 0.0}, {"member": "SiH2I2", "note": "Any metal from the precursor by itself grows at this compound face's rates, though it would soon cover the face, so such growth may be false. The precursor's carbon has no sink in the model's main runs, so any that stays shuts the face, and limits the growth by assumption. A lack of deposition by the precursor alone, or a window's upper end, is therefore no sign that it's stable. In the other limit, if its carbon can also become graphite with no barrier, which may be too easy, the precursor alone still stops up to 650 °C in rev-vdW-DF2. Other residues, or fragments that don't reach bare C, can still shut the face, so that is no sign of stability either. Near or below the simulated amounts of Si*, DFT's layers rebuild the face or react, so their saturation is unsure, and a real face may go on reacting.", "rev-vdW-DF2": 0.0, "r²SCAN+rVV10": 0.0, "optB88-vdW": 0.0, "RPBE": 0.0}, {"member": "SiH3CH3", "note": "Any metal from the precursor by itself grows at this compound face's rates, though it would soon cover the face, so such growth may be false. The precursor's carbon has no sink in the model's main runs, so any that stays shuts the face, and limits the growth by assumption. A lack of deposition by the precursor alone, or a window's upper end, is therefore no sign that it's stable. In the other limit, if its carbon can also become graphite with no barrier, which may be too easy, the precursor alone still stops up to 650 °C in rev-vdW-DF2. Other residues, or fragments that don't reach bare C, can still shut the face, so that is no sign of stability either. Near or below the simulated amounts of Si*, DFT's layers rebuild the face or react, so their saturation is unsure, and a real face may go on reacting.", "rev-vdW-DF2": 0.0, "r²SCAN+rVV10": 0.0, "optB88-vdW": 0.0, "RPBE": 0.0}, {"member": "SiH3Cl", "note": "Any metal from the precursor by itself grows at this compound face's rates, though it would soon cover the face, so such growth may be false. The precursor's carbon has no sink in the model's main runs, so any that stays shuts the face, and limits the growth by assumption. A lack of deposition by the precursor alone, or a window's upper end, is therefore no sign that it's stable. In the other limit, if its carbon can also become graphite with no barrier, which may be too easy, the precursor alone still stops up to 650 °C in rev-vdW-DF2. Other residues, or fragments that don't reach bare C, can still shut the face, so that is no sign of stability either. Near or below the simulated amounts of Si* and SiCl*, DFT's layers rebuild the face or react, so their saturation is unsure, and a real face may go on reacting.", "rev-vdW-DF2": 0.0, "r²SCAN+rVV10": 0.0, "optB88-vdW": 0.0, "RPBE": 0.0}, {"member": "SiH3N(CH3)2", "note": "Any metal from the precursor by itself grows at this compound face's rates, though it would soon cover the face, so such growth may be false. The precursor's carbon has no sink in the model's main runs, so any that stays shuts the face, and limits the growth by assumption. A lack of deposition by the precursor alone, or a window's upper end, is therefore no sign that it's stable. In the other limit, if its carbon can also become graphite with no barrier, which may be too easy, the precursor alone still stops up to 650 °C in rev-vdW-DF2. Other residues, or fragments that don't reach bare C, can still shut the face, so that is no sign of stability either. Near or below the simulated amounts of N(CH3)2* and Si*, DFT's layers rebuild the face or react, so their saturation is unsure, and a real face may go on reacting.", "rev-vdW-DF2": 0.0, "r²SCAN+rVV10": 0.0, "optB88-vdW": 0.0, "RPBE": 0.0}, {"member": "SiH4", "note": "Any metal from the precursor by itself grows at this compound face's rates, though it would soon cover the face, so such growth may be false. The precursor's carbon has no sink in the model's main runs, so any that stays shuts the face, and limits the growth by assumption. A lack of deposition by the precursor alone, or a window's upper end, is therefore no sign that it's stable. In the other limit, if its carbon can also become graphite with no barrier, which may be too easy, the precursor alone still stops up to 650 °C in rev-vdW-DF2. Other residues, or fragments that don't reach bare C, can still shut the face, so that is no sign of stability either. Near or below the simulated amounts of Si*, DFT's layers rebuild the face or react, so their saturation is unsure, and a real face may go on reacting.", "rev-vdW-DF2": 0.0, "r²SCAN+rVV10": 0.0, "optB88-vdW": 0.0, "RPBE": 0.0}, {"member": "SiH4 and then H2", "note": "Any metal from the precursor by itself grows at this compound face's rates, though it would soon cover the face, so such growth may be false. The precursor's carbon has no sink in the model's main runs, so any that stays shuts the face, and limits the growth by assumption. A lack of deposition by the precursor alone, or a window's upper end, is therefore no sign that it's stable. In the other limit, if its carbon can also become graphite with no barrier, which may be too easy, the precursor alone still stops up to 650 °C in rev-vdW-DF2. Other residues, or fragments that don't reach bare C, can still shut the face, so that is no sign of stability either. Near or below the simulated amounts of N* and Si*, DFT's layers rebuild the face or react, so their saturation is unsure, and a real face may go on reacting.", "rev-vdW-DF2": 0.0, "r²SCAN+rVV10": 0.0, "optB88-vdW": 0.0, "RPBE": 0.0}, {"member": "SiHCl3 and then H2", "note": "Any metal from the precursor by itself grows at this compound face's rates, though it would soon cover the face, so such growth may be false. The precursor's carbon has no sink in the model's main runs, so any that stays shuts the face, and limits the growth by assumption. A lack of deposition by the precursor alone, or a window's upper end, is therefore no sign that it's stable. In the other limit, if its carbon can also become graphite with no barrier, which may be too easy, the precursor alone still stops up to 650 °C in rev-vdW-DF2. Other residues, or fragments that don't reach bare C, can still shut the face, so that is no sign of stability either. Near or below the simulated amounts of Cl* and N*, DFT's layers rebuild the face or react, so their saturation is unsure, and a real face may go on reacting.", "rev-vdW-DF2": 0.0, "r²SCAN+rVV10": 0.0, "optB88-vdW": 0.0, "RPBE": 0.0}], "agreement": {"margin": 25.0, "all methods but RPBE": {"on_each_member's_sign": {"agree": 0, "disagree": 0, "too_close_to_tell": 12}, "on_each_pair's_order": {"agree": 0, "disagree": 0, "too_close_to_tell": 66}}, "all methods": {"on_each_member's_sign": {"agree": 0, "disagree": 0, "too_close_to_tell": 12}, "on_each_pair's_order": {"agree": 0, "disagree": 0, "too_close_to_tell": 66}}, "r²SCAN+rVV10 against rev-vdW-DF2": {"on_each_member's_sign": {"agree": 0, "disagree": 0, "too_close_to_tell": 12}, "on_each_pair's_order": {"agree": 0, "disagree": 0, "too_close_to_tell": 66}, "mean_difference": 0.0, "mean_absolute_difference_as_percent_of_the_mean_size": null, "mean_absolute_difference_in_changes_between_members_as_percent_of_their_mean_size": null}, "optB88-vdW against rev-vdW-DF2": {"on_each_member's_sign": {"agree": 0, "disagree": 0, "too_close_to_tell": 12}, "on_each_pair's_order": {"agree": 0, "disagree": 0, "too_close_to_tell": 66}, "mean_difference": 0.0, "mean_absolute_difference_as_percent_of_the_mean_size": null, "mean_absolute_difference_in_changes_between_members_as_percent_of_their_mean_size": null}, "RPBE against rev-vdW-DF2": {"on_each_member's_sign": {"agree": 0, "disagree": 0, "too_close_to_tell": 12}, "on_each_pair's_order": {"agree": 0, "disagree": 0, "too_close_to_tell": 66}, "mean_difference": 0.0, "mean_absolute_difference_as_percent_of_the_mean_size": null, "mean_absolute_difference_in_changes_between_members_as_percent_of_their_mean_size": null}}}]}